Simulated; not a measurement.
{"material": "Cmcm Fe₃Al₂Si₄(010) on P4mm BaTiO₃(110)", "family": "metals on semiconductors and insulators", "design": {"substrate": "BaTiO3", "film": "Fe3Al2Si4", "fit": 1}, "method": "One abrupt interface between two stoichiometric slabs in vacuum, at 0 K, with the film strained to the substrate. Indices are on the axes of each space group's standard setting. Each crystal was relaxed beforehand in r²SCAN+rVV10 in VASP. The learned potential PET-MAD ranked its faces and endings, and with D3 chose the arrangement, and but for magnetic metals and some other magnets set the film's thinning and inner displacements and each slab's far face, which DFT holds as they are. r²SCAN+rVV10 in our DFT code (PAW, 480 eV, dipole correction) relaxed up to 6 Å on each side of the interface, and the same atoms of each slab alone, for up to three pairs of endings. The values are those of the pair with the highest work of separation less the cost of its two cuts, which is the potential's less what the bare slabs gain in DFT. Band edges are those of the unstrained bulk crystals in HSE06, plus any spin–orbit shift from r²SCAN in VASP, lined up by the atoms' potentials in each slab's middle, and followed to the interface along any field there.", "check_against_measurements": {"summary": "The barriers were compared with published measurements on 249 pairs, whatever face was measured and with a pair's two barriers related by its measured gap, and were 0.45 eV off for electrons and 0.53 for holes (root mean square), with the largest misses on wide gaps. Their differences between two substrates under one metal beat predicting none, though for electrons only narrowly without the gaps of over 5 eV, but those between two metals on one substrate didn't: they were 0.44 eV off against 0.38, though 70% of those measured at 0.2 eV or more had the right sign. The works were compared with those of 62 pairs, mostly from liquid drops on ceramics or glass and then raised by 28% (the median by which the solid metals' calculated surface energies exceed their liquids' measured surface tensions), and were 0.76 J/m² too high on average, most of all on nitrides, SiC and diamond, and their differences were worse than predicting none (1.04 against 0.54 J/m²). The dipole is unchecked. Where two metals' barriers were calculated to differ by 0.65 eV or more, the measured difference was typically a third of that, so a ranking of metals is the calculation's, and may not hold in real contacts. The 25 electron barriers that were calculated at 0.6 eV or less, with 1.5 eV or more for holes, were 0.5 eV too low on average. About a fifth of the library was added after this comparison: most of its magnets, ordered alloys and semimetals, every crystal of over 24 atoms, and those with Pr, Nd or a noble gas. Eleven electron barriers with those metals, seven of them Cr's, were then 0.77 eV off, or 0.43 without Cr on BN, which was 2.2 eV too low. Three more were stopped unfinished.", "properties": {"electron barrier": {"bar": "missed, with an error in a change of substrate of 0.63 eV, against a bar of 0.40 and 1.31 for predicting no change", "least_change_taken_as_resolved": "0.65 eV"}, "hole barrier": {"bar": "missed, with an error in a change of substrate of 0.80 eV, against a bar of 0.40 and 1.71 for predicting no change", "least_change_taken_as_resolved": "0.8 eV"}}, "failed": {"a barrier's change between two metals on one substrate": "an error of 0.44 eV, against a bar of 0.40 and 0.38 for predicting no change", "work of separation": "an error in a change of 1.04 J/m², against a bar of 0.45 and 0.54 for predicting no change"}}, "known_limit": "Against measurements of liquid metals on crystals with a gap, this method's works of separation did worse than predicting no change. They are those of ideal, clean faces, and can be many times the measured ones, above all on diamond, SiC and nitrides.", "warnings": ["Nothing tests how far the two crystals would react in time, or whether this interface could be grown. Other faces, endings or oxygen contents can give very different values."], "caution": "Some of these results are doubtful; see the notes after them.", "substrate": {"formula": "BaTiO3", "space_group": "P4mm", "lattice_lengths_A": [3.976, 3.976, 4.038], "face": "(110)", "cells_in_the_ending": 1, "outer_planes_before_relaxing": "O, BaTiO at 1.4 Å, O₂ at 2.8 Å (the cut goes through a plane of O₂, and leaves it partly filled, with O)", "on_the_relaxed_bare_face": "each element's outermost atom lies at a depth of 0.0 Å for O, 1.0 Å for Ba and 1.2 Å for Ti", "hse06_gap_eV": 3.28, "r2scan_rvv10_gap_without_spin_orbit_coupling_eV": 2.21, "spin_orbit_coupling_included": true, "bare_ionisation_energy_eV": 6.91, "bare_electron_affinity_eV": 3.63}, "film": {"formula": "Fe3Al2Si4", "space_group": "Cmcm", "lattice_lengths_A": [3.621, 12.104, 9.961], "face": "(010)", "cells_in_the_ending": 1, "outer_planes_before_relaxing": "Al₂Si, Fe₃ at 1.2 Å, Si₂ at 1.6 Å, Si₂ at 2.5 Å", "on_the_relaxed_bare_face": "each element's outermost atom lies at a depth of 0.0 Å for Si, 0.1 Å for Al and 1.2 Å for Fe", "note": "The lattice lengths are the unstrained crystal's, and the bare levels the strained film's.", "bare_work_function_eV": 3.71}, "fit": "2 cells of Fe₃Al₂Si₄(010) on 3 of BaTiO₃(110), with [100] along [1-11], in 68.1 Å² and 177 atoms; the film is strained by −1.1% and −4.5% in the plane and +2.5% along its normal", "values": {"electron_barrier_eV": 0.03, "hole_barrier_eV": 3.26, "work_of_separation_J_per_m2": 2.1, "shortest_distance_across_A": 1.67, "interface_dipole_eV": 0.06}, "standard_errors": {"electron_barrier_eV": 0.2, "hole_barrier_eV": 0.2, "interface_dipole_eV": 0.2}, "definitions": {"electron_barrier_eV": "The substrate's conduction edge less the Fermi level.", "hole_barrier_eV": "The Fermi level less the substrate's valence edge.", "work_of_separation_J_per_m2": "The energy to part the interface into two relaxed slabs, with the film still strained.", "shortest_distance_across_A": "The shortest distance between an atom of the substrate and one of the film.", "interface_dipole_eV": "How far joining raises the film's levels against the substrate's, from where a common vacuum level puts them.", "standard_errors": "Rough allowances for tied endings, a field in a slab, charge in r²SCAN's bands or a semimetal's gap on the k-mesh. They aren't statistical, and leave out the method's own error."}, "search": ["the learned potential PET-MAD, with D3's dispersion, relaxed 30 placings of 3 pairs of endings, and has a work of separation of 2.14 J/m² for this one", "BaTiO₃ ends, before relaxing and in one cell of its face, in O, BaTiO at 1.4 Å, O₂ at 2.8 Å (the cut goes through a plane of O₂, and leaves it partly filled, with O)", "Fe₃Al₂Si₄ ends, before relaxing and in one cell of its face, in Al₂Si, Fe₃ at 1.2 Å, Si₂ at 1.6 Å, Si₂ at 2.5 Å"], "other_endings": ["in the same DFT with Fe₃Al₂Si₄ ending in Al₂, Fe₃ at 1.1 Å, Si₂ at 1.5 Å, Si₂ at 2.3 Å, which ranks 0.43 J/m² behind: electron barrier 0.03 eV, hole barrier 3.25 eV, dipole +0.51 eV and work of separation 1.81 J/m², with a bare work function of 4.17 eV for Fe₃Al₂Si₄ and Al–O nearest across (its joined cell's furthest atom, of O, moved 2.55 Å; less sure, for charge in r²SCAN's own bands and a rearranged joined cell)", "in the same DFT with Fe₃Al₂Si₄ ending in Si, Al₂Si at 1.2 Å, Fe₃ at 2.4 Å, Si₂ at 2.7 Å, which ranks 0.65 J/m² behind: electron barrier 0.05 eV, hole barrier 3.24 eV, dipole +1.27 eV and work of separation 1.54 J/m², with a bare work function of 4.94 eV for Fe₃Al₂Si₄ and Si–O nearest across (its joined cell's furthest atom, of Al, moved 0.87 Å; less sure, for charge in r²SCAN's own bands)"], "bonding": "shortest distance across 1.67 Å (Si–O, the film's atom first); contacts within 1.17 times their covalent radii and 0.7 Å of both atoms' shortest: Si–O 1.5 per nm² at 1.67 Å, Al–O 4.4 per nm² at 1.76–1.79 Å, Si–Ba 1.5 per nm² at 3.25 Å, Al–Ba 1.5 per nm² at 3.43 Å", "structure": {"cell_A": [[4.038, 5.623, 0.0], [-8.076, 5.623, 0.0], [0.0, 0.0, 46.08]], "symbols": "O Ba Ti O O O Ba Ti O O O Ba Ti O O O Ba Ti O O O Ba Ti O O O Ba Ti O O O Ba Ti O O O Ba Ti O O O Ba Ti O O O Ba Ti O O O Ba Ti O O O Ba Ti O O O Ba Ti O O O Ba Ti O O O Ba Ti O O O Ba Ti O O O Ba Ti O O O Ba Ti O O O Ba Ti O O O Ba Ti O O O Ba Ti O O Si Al Al Fe Fe Fe Si Si Si Si Si Si Fe Fe Fe Al Al Si Si Al Al Fe Fe Fe Si Si Si Si Si Si Fe Fe Fe Al Al Si Si Al Al Fe Fe Fe Si Si Si Si Si Si Fe Fe Fe Al Al Si Si Al Al Fe Fe Fe Si Si Si Si Si Si Fe Fe Fe Al Al Si", "substrate_atoms": 105, "positions_from_the_learned_potential_A": [[-2.06, 7.02, 6.94], [-4.04, 5.62, 7.96], [-1.98, 8.22, 8.21], [-4.11, 2.93, 8.13], [-6.12, 4.35, 9.45], [-2.05, 7.08, 9.61], [-4.02, 8.41, 10.96], [-1.93, 5.54, 10.92], [-0.09, 5.61, 10.92], [-2.06, 7.03, 12.35], [-2.06, 9.84, 12.35], [-4.03, 5.62, 13.75], [-1.95, 8.43, 13.75], [-0.08, 8.43, 13.75], [-2.06, 9.84, 15.16], [-2.06, 7.03, 15.16], [-4.03, 8.43, 16.56], [-1.95, 5.62, 16.56], [-0.08, 5.62, 16.56], [-2.06, 7.03, 17.97], [-2.06, 9.84, 17.97], [-4.03, 5.62, 19.37], [-1.95, 8.43, 19.37], [-0.08, 8.43, 19.37], [-2.05, 9.84, 20.84], [-2.04, 7.02, 20.84], [-4.04, 8.44, 22.16], [-2.0, 5.66, 22.16], [-0.07, 5.62, 22.29], [-1.95, 7.13, 23.64], [-2.09, 9.88, 23.69], [-4.22, 5.6, 25.03], [-2.28, 8.29, 25.05], [-0.96, 9.05, 26.13], [-2.33, 6.8, 26.26], [-6.1, 7.02, 6.94], [-4.04, 11.24, 7.96], [-6.02, 8.22, 8.21], [-4.11, 8.55, 8.13], [1.96, 4.35, 9.45], [-6.09, 7.08, 9.61], [0.02, 2.79, 10.96], [-5.97, 5.54, 10.92], [-4.13, 5.61, 10.92], [-6.1, 7.03, 12.35], [1.97, 4.22, 12.35], [-8.06, 5.62, 13.75], [-5.99, 8.43, 13.75], [-4.12, 8.43, 13.75], [1.97, 4.22, 15.16], [-6.1, 7.03, 15.16], [0.01, 2.81, 16.56], [-5.99, 5.62, 16.56], [-4.12, 5.62, 16.56], [-6.1, 7.03, 17.97], [1.97, 4.22, 17.97], [-8.06, 5.62, 19.37], [-5.99, 8.43, 19.37], [-4.12, 8.43, 19.37], [1.99, 4.23, 20.86], [-6.1, 7.04, 20.82], [0.04, 2.83, 22.1], [-6.06, 5.58, 22.19], [-4.09, 5.65, 22.26], [-6.1, 7.11, 23.63], [2.01, 4.33, 23.77], [-0.02, 0.04, 25.16], [-6.04, 8.4, 24.92], [-4.12, 8.53, 25.04], [-6.16, 7.05, 26.34], [1.97, 7.02, 6.94], [-0.0, 5.62, 7.96], [-1.98, 2.59, 8.21], [-0.07, 2.93, 8.13], [-2.08, 4.35, 9.45], [-2.05, 1.46, 9.61], [0.02, 8.41, 10.96], [2.1, 5.54, 10.92], [3.95, 5.61, 10.92], [1.97, 7.03, 12.35], [-2.06, 4.22, 12.35], [0.01, 5.62, 13.75], [-1.95, 2.81, 13.75], [-0.08, 2.81, 13.75], [-2.06, 4.22, 15.16], [1.97, 7.03, 15.16], [-4.03, 2.81, 16.56], [2.09, 5.62, 16.56], [3.95, 5.62, 16.56], [1.97, 7.03, 17.97], [-2.06, 4.22, 17.97], [0.01, 5.62, 19.37], [-1.95, 2.81, 19.37], [-0.08, 2.81, 19.37], [-2.05, 4.22, 20.88], [1.98, 7.03, 20.83], [-4.05, 2.84, 22.15], [2.07, 5.62, 22.17], [3.98, 5.64, 22.24], [-2.0, 1.51, 23.6], [-2.18, 4.3, 23.86], [-0.01, 5.8, 25.06], [-1.7, 2.8, 24.83], [0.07, 2.99, 25.05], [-2.28, 1.79, 26.24], [-0.42, 6.91, 39.14], [-0.54, 0.66, 39.01], [-6.36, 4.73, 39.01], [-4.46, 9.73, 37.89], [-4.47, 3.4, 37.86], [-2.44, 2.0, 37.86], [-2.59, 8.43, 37.52], [1.74, 5.41, 37.52], [-2.44, 4.11, 36.79], [-7.49, 5.51, 36.48], [-5.32, 4.0, 35.81], [-1.58, 1.4, 35.81], [-3.45, 9.03, 35.39], [2.6, 4.81, 35.39], [-3.45, 2.7, 35.34], [0.72, 6.12, 34.25], [-1.57, 7.72, 34.25], [-7.49, 5.51, 34.13], [-3.46, 2.7, 33.02], [0.45, 2.09, 32.87], [-5.33, 6.12, 32.86], [-7.51, 5.5, 31.8], [-3.47, 4.85, 31.71], [-1.48, 3.41, 31.76], [-5.62, 4.23, 31.26], [-1.28, 1.18, 31.32], [-3.5, 2.73, 30.71], [-4.53, 9.79, 30.31], [-2.25, 8.2, 29.6], [1.51, 5.61, 29.57], [-6.54, 4.79, 29.25], [-0.34, 0.68, 29.26], [-2.57, 4.06, 29.21], [-2.3, 1.91, 28.0], [-4.69, 3.45, 27.9], [-6.22, 6.88, 27.99], [-2.43, 4.1, 39.14], [1.48, 3.48, 39.01], [-4.34, 7.54, 39.01], [-6.48, 6.92, 37.89], [-2.45, 6.21, 37.86], [-0.42, 4.81, 37.86], [-4.61, 5.61, 37.52], [-0.28, 2.6, 37.52], [-0.43, 6.92, 36.79], [-5.47, 8.32, 36.48], [-3.31, 6.81, 35.81], [0.44, 4.21, 35.81], [-5.47, 6.21, 35.39], [0.58, 2.0, 35.39], [-1.43, 5.51, 35.34], [-1.3, 3.31, 34.25], [-3.59, 4.91, 34.25], [-5.47, 8.32, 34.13], [-1.42, 5.51, 32.96], [2.46, 4.9, 32.88], [-3.3, 8.92, 32.85], [-5.47, 8.36, 31.78], [-1.45, 7.6, 31.73], [0.6, 6.22, 31.73], [-3.62, 7.03, 31.26], [0.68, 4.02, 31.32], [-1.46, 5.51, 30.56], [-6.41, 6.86, 30.41], [-4.37, 5.47, 29.41], [-0.71, 2.82, 29.67], [-4.44, 7.74, 29.28], [1.46, 3.29, 29.32], [-0.33, 6.97, 29.26], [-0.34, 4.68, 28.2], [-2.42, 6.36, 27.97], [-4.95, 9.89, 27.95]], "relaxed_positions_A": [[-2.06, 7.02, 6.94], [-4.04, 5.62, 7.96], [-1.98, 8.22, 8.21], [-4.11, 2.93, 8.13], [-6.12, 4.35, 9.45], [-2.05, 7.08, 9.61], [-4.02, 8.41, 10.96], [-1.93, 5.54, 10.92], [-0.09, 5.61, 10.92], [-2.06, 7.03, 12.35], [-2.06, 9.84, 12.35], [-4.03, 5.62, 13.75], [-1.95, 8.43, 13.75], [-0.08, 8.43, 13.75], [-2.06, 9.84, 15.16], [-2.06, 7.03, 15.16], [-4.03, 8.43, 16.56], [-1.95, 5.62, 16.56], [-0.08, 5.62, 16.56], [-2.06, 7.03, 17.97], [-2.06, 9.84, 17.97], [-4.03, 5.62, 19.37], [-1.95, 8.43, 19.37], [-0.08, 8.43, 19.37], [-2.04, 9.83, 20.84], [-2.04, 7.02, 20.84], [-4.04, 8.45, 22.16], [-2.02, 5.66, 22.16], [-0.04, 5.6, 22.29], [-1.9, 7.12, 23.65], [-2.08, 9.86, 23.71], [-4.23, 5.62, 25.04], [-2.26, 8.3, 25.03], [-0.98, 9.09, 26.15], [-2.32, 6.8, 26.25], [-6.1, 7.02, 6.94], [-4.04, 11.24, 7.96], [-6.02, 8.22, 8.21], [-4.11, 8.55, 8.13], [1.96, 4.35, 9.45], [-6.09, 7.08, 9.61], [0.02, 2.79, 10.96], [-5.97, 5.54, 10.92], [-4.13, 5.61, 10.92], [-6.1, 7.03, 12.35], [1.97, 4.22, 12.35], [-8.06, 5.62, 13.75], [-5.99, 8.43, 13.75], [-4.12, 8.43, 13.75], [1.97, 4.22, 15.16], [-6.1, 7.03, 15.16], [0.01, 2.81, 16.56], [-5.99, 5.62, 16.56], [-4.12, 5.62, 16.56], [-6.1, 7.03, 17.97], [1.97, 4.22, 17.97], [-8.06, 5.62, 19.37], [-5.99, 8.43, 19.37], [-4.12, 8.43, 19.37], [2.0, 4.22, 20.85], [-6.09, 7.03, 20.82], [0.05, 2.82, 22.1], [-6.08, 5.59, 22.18], [-4.06, 5.65, 22.26], [-6.1, 7.11, 23.64], [2.01, 4.32, 23.78], [0.0, 0.02, 25.14], [-6.03, 8.42, 24.93], [-4.1, 8.49, 24.99], [-6.19, 7.07, 26.37], [1.97, 7.02, 6.94], [-0.0, 5.62, 7.96], [-1.98, 2.59, 8.21], [-0.07, 2.93, 8.13], [-2.08, 4.35, 9.45], [-2.05, 1.46, 9.61], [0.02, 8.41, 10.96], [2.1, 5.54, 10.92], [3.95, 5.61, 10.92], [1.97, 7.03, 12.35], [-2.06, 4.22, 12.35], [0.01, 5.62, 13.75], [-1.95, 2.81, 13.75], [-0.08, 2.81, 13.75], [-2.06, 4.22, 15.16], [1.97, 7.03, 15.16], [-4.03, 2.81, 16.56], [2.09, 5.62, 16.56], [3.95, 5.62, 16.56], [1.97, 7.03, 17.97], [-2.06, 4.22, 17.97], [0.01, 5.62, 19.37], [-1.95, 2.81, 19.37], [-0.08, 2.81, 19.37], [-2.04, 4.21, 20.88], [1.98, 7.02, 20.82], [-4.06, 2.85, 22.14], [2.03, 5.62, 22.15], [4.0, 5.63, 22.25], [-2.01, 1.5, 23.6], [-2.19, 4.3, 23.89], [0.01, 5.75, 25.06], [-1.73, 2.79, 24.83], [0.04, 2.98, 25.04], [-2.37, 1.84, 26.25], [-0.51, 6.96, 39.21], [-0.64, 0.71, 39.08], [-6.46, 4.77, 39.08], [-4.56, 9.77, 37.96], [-4.57, 3.44, 37.93], [-2.54, 2.05, 37.93], [-2.69, 8.47, 37.58], [1.64, 5.45, 37.59], [-2.54, 4.15, 36.86], [-7.59, 5.55, 36.55], [-5.42, 4.04, 35.88], [-1.68, 1.44, 35.88], [-3.55, 9.07, 35.46], [2.5, 4.85, 35.46], [-3.55, 2.74, 35.41], [0.62, 6.16, 34.32], [-1.67, 7.76, 34.32], [-7.59, 5.55, 34.2], [-3.61, 2.78, 33.06], [0.37, 2.12, 32.91], [-5.44, 6.18, 32.89], [-7.62, 5.47, 31.85], [-3.53, 4.96, 31.75], [-1.62, 3.38, 31.8], [-5.7, 4.27, 31.29], [-1.31, 1.18, 31.32], [-3.66, 2.84, 30.72], [-4.63, 9.85, 30.22], [-2.36, 8.26, 29.61], [1.43, 5.67, 29.61], [-6.61, 4.83, 29.25], [-0.43, 0.71, 29.24], [-2.65, 4.11, 29.23], [-2.39, 1.95, 28.0], [-4.78, 3.48, 27.92], [-6.3, 6.89, 28.03], [-2.53, 4.15, 39.21], [1.38, 3.52, 39.08], [-4.44, 7.59, 39.08], [-6.58, 6.96, 37.96], [-2.55, 6.25, 37.93], [-0.52, 4.86, 37.93], [-4.7, 5.66, 37.58], [-0.38, 2.64, 37.59], [-0.52, 6.96, 36.86], [-5.57, 8.37, 36.55], [-3.4, 6.86, 35.88], [0.34, 4.25, 35.88], [-5.57, 6.26, 35.46], [0.48, 2.04, 35.46], [-1.53, 5.56, 35.41], [-1.4, 3.35, 34.32], [-3.69, 4.95, 34.32], [-5.57, 8.37, 34.2], [-1.47, 5.51, 33.0], [2.36, 4.97, 32.95], [-3.4, 8.95, 32.92], [-5.56, 8.47, 31.81], [-1.59, 7.58, 31.76], [0.56, 6.35, 31.78], [-3.78, 7.12, 31.25], [0.55, 4.1, 31.38], [-1.53, 5.54, 30.57], [-6.52, 6.92, 30.49], [-4.47, 5.54, 29.38], [-0.8, 2.84, 29.68], [-4.56, 7.81, 29.27], [1.35, 3.36, 29.38], [-0.42, 7.02, 29.3], [-0.44, 4.77, 28.31], [-2.49, 6.43, 27.97], [-5.22, 9.9, 27.84]], "largest_force_eV_per_A": 0.046}, "notes_on_the_results": {"warnings": ["BaTiO₃'s bare levels, and so the dipole, are those of its partly filled plane, and may be far from a real surface's. So may the line-up, where the crystals hardly bond.", "The Fermi level has reached r²SCAN's own conduction band, whose carriers hold it back, so the barriers are less sure. The edges are read just behind the relaxed atoms.", "The joined cell has rearranged, moving an atom of O in BaTiO₃ by 1.6 Å, and another search could end elsewhere."]}, "run_times": ["structure search with the learned potential PET-MAD and D3 (177 atoms): 474 s on 16 vCPUs (AMD EPYC).", "r²SCAN+rVV10 potentials and edges of a bulk crystal in our DFT code (5 atoms): 7 s on 16 vCPUs (Intel Xeon).", "HSE06 band edges of a bulk crystal in our DFT code (5 atoms): 14 s on 16 vCPUs (Intel Xeon).", "r²SCAN+rVV10 relaxation of a slab in our DFT code, 7 runs (72 to 177 atoms): 55 to 714 s each on 16 vCPUs (AMD EPYC).", "r²SCAN+rVV10 single point of a slab in our DFT code, 3 runs (177 atoms): 364 to 407 s each on 60 vCPUs (Intel Xeon).", "r²SCAN+rVV10 single point of a slab in our DFT code, 4 runs (72 to 105 atoms): 57 to 135 s each on 16 vCPUs (AMD EPYC)."]}